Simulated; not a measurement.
{"property": "binding of a point defect to a dislocation", "host": "Ru", "host_structure": "hcp", "dislocation": "prismatic ⟨a⟩ edge dislocation", "burgers_vector": "1/3⟨11-20⟩, 2.69 Å long", "line": "[0001]", "glide_plane": "{1-100}", "defect": "Zn in place of Ru", "series": ["Substitutes for Ru, and its vacancy, at the prismatic ⟨a⟩ edge dislocation in Ru, by defect", "Zn in place of Ru at the dislocations of Ru, by dislocation", "Substitutional Zn at the prismatic ⟨a⟩ edge dislocation in hcp elements, by host"], "definition": "The defect's energy in the perfect crystal less that at its best place found at the core, each over the same cell without it, so that a positive value means attraction. The defect is defined by the atoms added and removed, and may take any shape.", "cell": "A periodic cell of 648 atoms, 8.5 Å long along the line, has two straight dislocations of opposite sign. Each lies 21 Å from the nearest other, and the cell was strained to cancel its mean normal stresses across the line, which leaves shear stresses of up to 0.3 GPa. Like dislocations repeat every 37 Å on a glide plane, which makes a split or spread core narrower than a lone one. One dislocation takes the defect.", "method": "Plane-wave PAW DFT in our DFT code, at 0 K, with no vibrations or spin–orbit coupling. Every run has a cutoff of 330 eV (the middle of its fade, and below the program's default for many elements), with our DFT code's larger frozen core for Ru, and Gaussian smearing of 0.25 eV. PBEsol relaxed the structures, at its own lattice. The values in r²SCAN and RPBE are single points on those, scaled to each one's own volume. Each supercell's energy follows our DFT code's search for lower electronic states, magnetic ones included. The reference is a perfect supercell of 256 atoms with the same length along the line. Forces are under 0.02 eV/Å, with the atoms over 11 Å across the line from the defect held, on a 1×1×2 k-mesh that is shifted by a quarter step. Half-shifted meshes of 2×2×7 and 3×3×7 in the two cells, run from the same moments with no new search, change PBEsol's binding by +0.02 eV, which is added to each method's value. They also decide between places within 0.08 eV.", "search": "At the core the learned potential PET-MAD made 47 relaxations, from unlike sites and from random leaps. DFT relaxed 5 structures: the lowest of those and some sites picked for their strain or bonding. The perfect crystal was searched likewise, with 1 in DFT.", "known_errors": "This kind of calculation narrowly missed its check against measurements. r²SCAN gave 9 of 13 bindings within a factor of 1.5 (median error 18%), while H in Al, N in Fe, O in Ta and Ag in Al were 36 to 70% too weak. Differences between like cases had 13 of 16 signs right, but a median error of 53%, where 50% was allowed. That covers only the hosts Al, Fe, Ni, Cu, Ag, Ta and W. In a test with embedded-atom potentials, this cell bound a vacancy 27% more strongly in Mg and 57% more strongly in Zr than a cell over twice as wide. In 5 DFT repeats, a line at least half as long again changed the binding by 0.015 eV (3%) on average. In 11 random cases, a search twice as wide and from another seed changed none by over 0.03 eV (3%). On nine bindings in Al, Cu, Mo and W, eight of them in smaller cells, r²SCAN in VASP differed by 0.012 eV (2%) on average, and by at most 0.035 eV (9%). On 27 in Al, Nb and Ta it differed by 0.029 eV (4%) on average, and most for Fe, whose moments differed too: by 0.12 eV (14%) in Ta, and by 0.23 eV in Nb, where our DFT code found no binding. In 58 tests of r²SCAN, PBEsol and RPBE on small cells, these settings gave forces within 0.5% of those at 600 eV with the default cores.", "binding_energy_eV": {"PBEsol": 1.08, "r²SCAN": 1.11, "RPBE": 1.09}, "agreement": "All find attraction. They span 0.03 eV, or 3% of their mean size.", "by_place": {"about": "PBEsol's binding at each unlike place that it relaxed, on the relaxations' mesh, plus the finer meshes' change of the best place's binding. So the other rows can be 0.1 eV off.", "columns": ["x from the core's middle (Å)", "y", "the clean site's volume (% over the crystal's)", "nearest atoms", "binding (eV)"], "rows": [[-0.9, 1.3, 21.2, "11 Ru at 2.61–3.02 Å", 1.08], [0.6, 2.0, 11.1, "9 Ru at 2.48–2.85 Å", 0.91], [2.2, 1.3, 13.3, "13 Ru at 2.59–3.18 Å", 0.84], [0.5, -3.7, -5.0, "12 Ru at 2.56–2.69 Å", 0.24], [16.1, 0.2, 0.0, "12 Ru at 2.65–2.71 Å", 0.0, "between the dislocations"]]}, "structures_in_PBEsol": {"about": "Of the main states. Atoms are given in Å from the guest, with z along the line, and at the core y normal to {1-100}. The crystal's nearest neighbours are 2.66 Å apart. A Löwdin charge depends on its basis, and suits only a comparison of the two places.", "clean_core": {"atoms_unlike_the_crystal's_by_common_neighbour_analysis_in_4.25_ang_of_line": {"bcc": 1, "other": 9}}, "at_the_core": {"ang_from_the_core's_middle": 1.6, "side": "away from the extra half-plane (stretched)", "clean_site's_Voronoi_volume_percent_over_the_crystal's": 21.2, "nearest_atoms": "11 Ru at 2.61–3.02 Å", "ang_off_its_site": 0.2, "host_atoms_that_moved_over_0.3_bonds": 0, "Lowdin_charge_e": 0.97, "moment_added_to_the_cell_muB": 0.0, "atoms": ["Zn 0.00 0.00 0.00", "Ru 0.10 -2.61 0.00", "Ru -1.59 2.15 0.00", "Ru 1.67 2.11 0.00", "Ru -1.76 0.65 -2.14", "Ru -1.76 0.65 2.14", "Ru 1.82 0.62 2.14", "Ru 1.82 0.62 -2.14", "Ru -1.11 -1.70 2.15", "Ru -1.11 -1.70 -2.16", "Ru 1.32 -1.68 2.13", "Ru 1.32 -1.68 -2.13", "Ru -3.29 -0.08 0.00", "Ru 3.43 -0.12 0.00", "Ru 0.04 2.71 2.12", "Ru 0.04 2.71 -2.12", "Ru -2.41 -2.52 0.00", "Ru 2.60 -2.56 0.00"]}, "in_the_perfect_crystal": {"nearest_atoms": "12 Ru at 2.65–2.71 Å", "ang_off_its_site": 0.0, "host_atoms_that_moved_over_0.3_bonds": 0, "Lowdin_charge_e": 1.04, "moment_added_to_the_cell_muB": 0.0, "atoms": ["Zn 0.00 0.00 0.00", "Ru -1.34 -0.77 -2.15", "Ru -1.34 -0.77 2.15", "Ru 1.35 -0.77 2.15", "Ru 0.00 1.56 2.15", "Ru 1.35 -0.77 -2.15", "Ru 0.00 1.56 -2.15", "Ru 1.35 -2.35 0.00", "Ru 2.71 0.00 0.00", "Ru 1.36 2.34 0.00", "Ru -1.36 2.34 0.00", "Ru -1.35 -2.35 0.00", "Ru -2.71 0.00 0.00", "Ru 0.00 -3.10 2.13", "Ru -2.69 1.55 2.13", "Ru -2.69 1.55 -2.13", "Ru 0.00 -3.10 -2.13", "Ru 2.69 1.55 -2.13", "Ru 2.69 1.56 2.13"]}}, "run_times": ["PBEsol relaxation of the host alone in the dipole's cell, with a search for lower electronic states, in our DFT code (648 atoms): 195 s on one H200.", "a search of a defect's sites and shapes, with the learned potential PET-MAD, 2 runs (256 to 648 atoms): 69 to 133 s each on 16 vCPUs (Intel Xeon).", "PBEsol relaxation of the defect in the dipole's cell, with a search for lower electronic states, in our DFT code, 5 runs (648 atoms): 146 to 155 s each on one H200.", "PBEsol single point of the host alone in the dipole's cell, on a finer mesh, in our DFT code (648 atoms): 81 s on one H200.", "PBEsol single point of the defect in the dipole's cell, on a finer mesh, in our DFT code (648 atoms): 78 s on one H200.", "r²SCAN single point of the defect in the dipole's cell, with a search for lower electronic states, in our DFT code (648 atoms): 419 s on one H200.", "r²SCAN single point of the host alone in the dipole's cell, with a search for lower electronic states, in our DFT code (648 atoms): 259 s on one H200.", "RPBE single point of the defect in the dipole's cell, with a search for lower electronic states, in our DFT code (648 atoms): 148 s on one H200.", "RPBE single point of the host alone in the dipole's cell, with a search for lower electronic states, in our DFT code (648 atoms): 136 s on one H200.", "PBEsol relaxation of the host alone in the perfect supercell, with a search for lower electronic states, in our DFT code (256 atoms): 602 s on 16 vCPUs (AMD EPYC).", "PBEsol relaxation of the defect in the perfect supercell, with a search for lower electronic states, in our DFT code (256 atoms): 877 s on 16 vCPUs (AMD EPYC).", "PBEsol single point of the host alone in the perfect supercell, on a finer mesh, in our DFT code (256 atoms): 25 s on one H200.", "PBEsol single point of the defect in the perfect supercell, on a finer mesh, in our DFT code (256 atoms): 26 s on one H200.", "r²SCAN single point of the defect in the perfect supercell, with a search for lower electronic states, in our DFT code (256 atoms): 1,414 s on 16 vCPUs (AMD EPYC).", "r²SCAN single point of the host alone in the perfect supercell, with a search for lower electronic states, in our DFT code (256 atoms): 907 s on 16 vCPUs (AMD EPYC).", "RPBE single point of the defect in the perfect supercell, with a search for lower electronic states, in our DFT code (256 atoms): 582 s on 16 vCPUs (AMD EPYC).", "RPBE single point of the host alone in the perfect supercell, with a search for lower electronic states, in our DFT code (256 atoms): 582 s on 16 vCPUs (AMD EPYC)."]}